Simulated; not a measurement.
{"film": "amorphous InGaZnO₄ (cooled at 3 K/ps)", "defect": "one added Cl", "series": "Added Cl atoms in amorphous InGaZnO₄ (cooled at 3 K/ps), from site to site", "method": "Plane-wave PAW DFT in our DFT code, at the one k-point (¼, ¼, ¼) and at the film's own fixed lattice. r²SCAN found the structures, with the middle of a smooth cutoff at 330 eV in the searches and then at 540 eV. HSE06, DD-PBE0 and HISS are single points at those structures, at 510 eV. DD-PBE0 has 1/ε∞ = 0.275 of exact exchange, by the film's calculated ε∞, and HISS is a double range-separated hybrid. An even number of electrons was relaxed without spin, and then tested for a lower magnetic state in r²SCAN, but not in the hybrids. \"HSE06, relaxed\" is no single point, but has each structure converged again in HSE06. At each charge DFT relaxed starting structures about the site. Where a first round of those gave a form of the wanted sort, with an even number of electrons, a learned potential proposed more. The lowest form of that sort was taken, which needn't be the lowest in the cell. Where hops were searched, it then settled, step by step, into any lower minimum that it reaches with its charge kept, either over less than 0.2 eV or, if that minimum is no hop away, by a way no higher than its lowest hop. The film wasn't annealed about it. Only the ion Cl⁻ was searched, between the film's atoms or in the place of an O that it pushes out. The first starts lay within about 3.5 Å of the chosen O, and were followed wherever they relaxed to. A hop moves the defect by over 1.5 Å, or changes which anions are bonded to each other. It keeps its charge all the way, and in r²SCAN has a barrier back of at least 0.15 eV. Ways on which the charge leaves for a band weren't aimed at, and don't count. A move of under 2.5 Å counts only if the ion both loses a metal and gains one. Changing places with an O was hardly searched. A hop may only cross the void that it's in, and leaving that can take several times as much, so the lowest doesn't show how mobile it is. A hop's barrier is r²SCAN's highest saddle over the start, with no zero-point energy or correction for images. Where it has several, those within 0.1 eV of that one were tested too, and some lower ones, as where its prefactor is large. Its rate adds the waiting time over any of them that lengthens the wait by a quarter or more in some method. An untested one may still be the slowest. A rate is along that one way, and counts no time in any minimum but the start. A hop's end may fall further. A single hop may be undone, so these aren't the activation energies of diffusion. Climbing-image nudged elastic bands (NEBs) ran towards the likeliest neighbouring minima. A saddle was sought at each hump, and any that converged was relaxed down both sides, until saddles, or NEBs with no hump, joined the two ends, or a few rounds had run. The lowest hops found are given, with each sort of end in turn. Rates are from harmonic transition-state theory with quantum modes and no thermal expansion, times Skodje and Truhlar's tunnelling factor for a parabolic barrier. A prefactor is one saddle's rate divided by exp(−barrier/kT), so it includes the zero-point energy, which the barrier leaves out. Every method's rate has r²SCAN's prefactor, in which any other mode within 15 cm⁻¹ of zero counts as 15. The modes are the whole cell's, at the lower cutoff. Structures and charges are r²SCAN's. A way that was still unjoined after a few rounds of NEBs was dropped, unless those put it under every joined hop, in which case more were run. In, Ga and Zn count as bonded to O, F or N within 2.65, 2.35 and 2.5 Å, and to Cl within 0.35 more. Two anions are bonded within 2.1 Å, or 2.3 with Cl. A metal's count of O leaves out an added O₂. Its bond to O is broken or made if it passes that length by 0.15 Å on both sides.", "film's_making": "The film is modelled by 8 cubic, periodic and stoichiometric cells of 168 atoms, with no surface and no hydrogen of their own. A learned potential cooled each from a melt, at 3 K/ps from 1,900 to 700 K, at no pressure. r²SCAN relaxed the cells to zero pressure, though a cube keeps a shear stress of about 1 GPa, and aged them: it put a vacancy (neutral, and +2) or a proton at each O, or a hydride beside each metal atom, relaxed, undid that and relaxed again, and kept any form that was over 0.04 eV lower with no O–O or metal–metal bond. A wider search can still find lower ones. A sputtered or ALD film isn't made so, and its structure may differ.", "known_errors": "At 14 sites of seven such defects in two compositions, r²SCAN's search was repeated with about twice the starts and paths. Two, of F and Cl in an O's place, found lower starts and hadn't ended. Of the others' 14 lowest barriers, eight stayed within 0.05 eV, and six fell, by 3 to 23%, so a lower hop is often missed. Converged again in cells four times as large, in r²SCAN at the lower cutoff, 13 barriers moved by 0.06 eV (root mean square; 4% of their mean), and one of them by about 20%. Another, which moves 26 atoms, didn't converge there. At the same structures, 94 r²SCAN barriers, none of them O₂'s, differed in VASP by 0.05 eV (root mean square; 4% of their mean), and the oxide ion's by 9%. Against the RPA at the same structures, 131 barriers of F, Cl, N₂ and the oxide ion differed by 8% in r²SCAN, 4% in HSE06, 5% in DD-PBE0 and 14% in HISS (root mean squares, over their mean of 1.3 eV). These defects' prefactors weren't tested, and nor was the harmonic approximation.", "lab_check": "We know of no measured barrier or rate that is surely this defect's, so these values are unchecked.", "cell": {"atoms": "In24 Ga24 Zn24 O96", "side_Å": 12.76, "film's_density_g/cm³": 5.88}, "site": "cell 4, site 88, an O that was chosen at random, apart from its cell's others", "charges": [{"charge": "−1", "start": {"it_is": "a chloride ion", "its_anions": [{"atom": "Cl", "its_metals_(and_how_many_O_each_has)": "Zn at 2.47 Å (4 O), Zn at 2.59 Å (4 O), Zn at 2.83 Å (4 O)", "Bader_charge_e": -0.7}]}, "search": "42 relaxations at neighbouring places, 44 NEBs and 38 saddles, some of which may be the same", "hops": [{"hop": "Cl moves to another place", "its_move_Å": 2.47, "its_metals": {"kept": "none", "lost": "Zn3", "gained": "Zn2"}, "saddles_on_the_way": 4, "film's_change": {"furthest_move": "O by 2.60 Å", "move_over_0.5_Å": "5 O, 1 Cl, 4 Ga and 4 Zn", "bonds_broken": "4 Ga–O and 3 Zn–O", "bonds_made": "1 In–O, 5 Ga–O and 4 Zn–O"}, "saddle": {"its_unstable_mode_moves_most": "Zn", "its_anions": [{"atom": "Cl", "its_metals_(and_how_many_O_each_has)": "Zn at 2.36 Å (4 O), Zn at 2.49 Å (4 O)", "Bader_charge_e": -0.68}], "moving_O's_metals": "Zn at 1.89 Å (4 O), Zn at 1.97 Å (4 O), In at 2.20 Å (5 O)", "atoms_within_3.5_Å_of_the_moving_O_xyz": "O 0.00 0.00 0.00; Zn 0.04 -1.33 -1.35; Zn -1.77 0.84 -0.15; In 2.17 0.27 0.19; O 1.38 1.17 1.89; O 1.87 -0.67 -1.81; O -0.73 2.67 -0.07; O 0.59 -2.72 0.47; Ga 0.22 2.51 1.50; Cl -1.98 -0.49 -2.24; Ga 0.07 -2.16 2.16; O -1.24 -1.03 2.69; Zn 0.10 2.70 -1.82; O -3.03 0.78 1.38", "imaginary_wavenumber_cm⁻¹": 32}, "end": {"it_is": "a chloride ion", "its_anions": [{"atom": "Cl", "its_metals_(and_how_many_O_each_has)": "Zn at 2.28 Å (4 O), Zn at 2.33 Å (4 O)", "Bader_charge_e": -0.65}]}, "end_over_the_start_eV": {"r²SCAN": 1.54, "HSE06": 1.58, "DD-PBE0": 1.6, "HISS": 1.72}, "barrier_eV": {"r²SCAN": 1.8, "HSE06": 1.87, "DD-PBE0": 1.89, "HISS": 1.98, "HSE06, relaxed": 1.87}, "barrier's_range_across_methods": {"eV": 0.18, "percent_of_their_mean": 9}, "zero-point_change_eV": -0.03, "rates": {"100 °C": {"prefactor_THz": 190.0, "log10_of_the_rate_per_second": {"r²SCAN": -10.0, "HSE06": -10.9, "DD-PBE0": -11.2, "HISS": -12.4, "HSE06, relaxed": -11.0}, "range_in_decades": 2.4}, "250 °C": {"prefactor_THz": 180.0, "log10_of_the_rate_per_second": {"r²SCAN": -3.1, "HSE06": -3.7, "DD-PBE0": -3.9, "HISS": -4.8, "HSE06, relaxed": -3.7}, "range_in_decades": 1.7}, "400 °C": {"prefactor_THz": 180.0, "log10_of_the_rate_per_second": {"r²SCAN": 0.8, "HSE06": 0.3, "DD-PBE0": 0.1, "HISS": -0.5, "HSE06, relaxed": 0.3}, "range_in_decades": 1.3}}, "notes": ["At the end, relaxing in HSE06 led to another structure, with a move of 1.2 Å, so that has no value.", "Much of the cell rearranges on the way, so its barrier and prefactor may depend strongly on the cell's size."]}, {"hop": "Cl moves to another place", "its_move_Å": 2.41, "its_metals": {"kept": "none", "lost": "Zn3", "gained": "In2Zn"}, "saddles_on_the_way": 2, "at_the_highest": "a rearrangement on the way", "film's_change": {"furthest_move": "O by 2.67 Å", "move_over_0.5_Å": "6 O, 1 Cl, 2 Ga and 6 Zn", "bonds_broken": "2 In–O, 5 Ga–O and 3 Zn–O", "bonds_made": "2 In–O, 4 Ga–O and 7 Zn–O"}, "saddle": {"its_unstable_mode_moves_most": "O", "its_anions": [{"atom": "Cl", "its_metals_(and_how_many_O_each_has)": "In at 2.54 Å (5 O), In at 2.63 Å (5 O), Zn at 2.78 Å (4 O)", "Bader_charge_e": -0.63}], "moving_O's_metals": "Zn at 1.92 Å (4 O), In at 1.97 Å (5 O), Zn at 2.00 Å (4 O)", "atoms_within_3.5_Å_of_the_moving_O_xyz": "O 0.00 0.00 0.00; Zn 0.59 -1.44 1.13; In -0.41 1.92 0.18; Zn 1.79 0.28 -0.85; O 2.41 -0.64 0.87; Cl -1.67 -0.43 -2.05; In -2.64 -0.91 0.24; O -1.14 -1.40 2.17; O 0.35 2.19 -2.11; O -1.40 1.64 2.20; O 0.49 -3.20 0.43; O 2.34 -0.83 -2.30; O 1.03 2.96 1.30", "imaginary_wavenumber_cm⁻¹": 35}, "end": {"it_is": "a chloride ion", "its_anions": [{"atom": "Cl", "its_metals_(and_how_many_O_each_has)": "In at 2.50 Å (5 O), Zn at 2.58 Å (4 O), In at 2.67 Å (5 O)", "Bader_charge_e": -0.63}]}, "end_over_the_start_eV": {"r²SCAN": 1.4, "HSE06": 1.45, "DD-PBE0": 1.46, "HISS": 1.52, "HSE06, relaxed": 1.45}, "barrier_eV": {"r²SCAN": 2.22, "HSE06": 2.28, "DD-PBE0": 2.32, "HISS": 2.52, "HSE06, relaxed": 2.28}, "barrier's_range_across_methods": {"eV": 0.3, "percent_of_their_mean": 13}, "zero-point_change_eV": -0.06, "rates": {"100 °C": {"prefactor_THz": 110.0, "log10_of_the_rate_per_second": {"r²SCAN": -16.0, "HSE06": -16.8, "DD-PBE0": -17.2, "HISS": -20.0, "HSE06, relaxed": -16.8}, "range_in_decades": 4.1}, "250 °C": {"prefactor_THz": 88.0, "log10_of_the_rate_per_second": {"r²SCAN": -7.5, "HSE06": -8.0, "DD-PBE0": -8.4, "HISS": -10.4, "HSE06, relaxed": -8.0}, "range_in_decades": 2.9}, "400 °C": {"prefactor_THz": 80.0, "log10_of_the_rate_per_second": {"r²SCAN": -2.7, "HSE06": -3.2, "DD-PBE0": -3.4, "HISS": -5.0, "HSE06, relaxed": -3.2}, "range_in_decades": 2.3}}, "notes": ["Much of the cell rearranges on the way, so its barrier and prefactor may depend strongly on the cell's size."]}], "barriers_of_the_other_hops_that_were_found,_in_r²SCAN_at_the_lower_cutoff_eV": [2.31, 2.34, 2.4, 3.46], "notes": ["While its hops were searched, it settled 0.46 eV under the first search's lowest form, in r²SCAN, and they start from there."]}], "note_on_the_runs": "A run of rough relaxations has up to four, with the time of all and the steps of the longest.", "run_times": ["rough r²SCAN relaxations of a search, in our DFT code, 12 runs (169 atoms): 227 to 1,148 s each on 4 vCPUs (AMD EPYC, AMD EPYC 9755, Intel Xeon).", "rough r²SCAN bands, with their saddles and descents, in our DFT code, 44 runs (169 atoms): 146 to 9,350 s each on 4 vCPUs (AMD EPYC, AMD EPYC 9755, Intel Xeon).", "r²SCAN saddle search and single point, in our DFT code, 2 runs (169 atoms): 257 to 1,073 s each on 8 vCPUs (AMD EPYC 9755).", "single points in HSE06, DD-PBE0, HISS, with the search for lower states, in our DFT code, 4 runs (169 atoms): 39 to 60 s each on one H100.", "HSE06 saddle search and single point, in our DFT code, 2 runs (169 atoms): 27 to 36 s each on one H100.", "r²SCAN relaxation and single point, in our DFT code, 2 runs (169 atoms): 201 to 312 s each on 8 vCPUs (AMD EPYC 9755, Intel Xeon).", "HSE06 relaxation and single point, in our DFT code, 2 runs (169 atoms): 21 to 28 s each on one H100.", "the whole cell's rough r²SCAN force constants, by finite differences, in our DFT code, 3 runs (169 atoms): 180 to 234 s each on one H100."]}